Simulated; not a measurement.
{"property": "segregation of a dopant, solute or vacancy to a planar fault", "host": "GaAs", "host_structure": "zinc-blende", "fault": "extrinsic stacking fault on (1 1 1)", "guest": "interstitial Na, at a charge of +1", "series": ["Interstitials at the extrinsic stacking fault on (1 1 1) in zinc-blende GaAs"], "definition": "A segregation energy is that of the cell with the guest at a site, less that with it at the reference, 10.2 Å from the fault's middle. A negative one means that the fault binds the guest. The cell has a uniform background of opposite charge, and no free carriers. The record is for this charge alone, which needn't be the stable one. The fault is polar: in r²SCAN an electron's potential energy steps by +0.003 eV across it, as the height rises towards the cation face. So a positive guest lies 0.003 eV higher anywhere below the fault, until free carriers screen the step. Its energies are shifted to count from the crystal on the other side, with the repeated cell's own field taken out. Every method takes r²SCAN's step, so they agree more than they otherwise would. ", "method": "r²SCAN in VASP 6.6.1, with plane waves and PAW, in a fixed periodic cell of 168 sites, in which the faults lie 23 Å apart and the guest 13.9 Å from its images. The learned potential PET-MAD, which knows no charge, relaxed 28 starts, in the empty spheres and bonds near the fault and far from it. r²SCAN relaxed every atom from 19 starts, among them the potential's lowest forms, shaken and without symmetry. It took the PAW files As, Ga and Na_pv, and our own optimiser moved the atoms. Any Bader charges are critic2's, on VASP's grid, and any moments are within the PAW spheres. The plane waves had a cutoff of 350 eV, with Gaussian smearing of 0.01 eV, and energies are taken to zero width. The k-mesh was 2×2×1, shifted off Γ. Each final structure was run with and without spin, unless it had closed shells and a gap of over 0.4 eV, and the lower state kept. HSE06 and PBEsol repeated the main sites as single points on r²SCAN's structures, at 350 and 350 eV. The structures were scaled by 1.002 for PBEsol, which brings the pure host to that functional's own volume. HSE06 began from r²SCAN's spin, at the one k-point (¼, ¼, ¼) and with a coarser grid for the orbitals, and its energies add r²SCAN's change from those to its own mesh and grid. There is no spin–orbit coupling, and no vibration or temperature. Neighbours are listed out to 3.00 Å, or to 1.22 times the nearest one's distance if that is more. The clean fault's and the perfect crystal's values are from smaller cells, with their own meshes and cutoffs. VASP's warning BRMIX is harmless where it comes from starting a charged cell with neutral atoms' densities.", "known_errors": "No segregation energy has been checked against a measurement. Wider or longer cells moved ten guests' energies by 0.003 eV (3%) on average, and at most by 0.019. A search with about three times the starts, and harder shakes, changed one of 32 cases drawn at random by over 0.01 eV: an interstitial H, by 0.08. None of those guests had a lone pair. Any checks and tests that are quoted were made in another program, our DFT code, on like cells. On 33 cases in semiconductors, the two programs' segregation energies differed on average by 0.005 eV (2%) in r²SCAN and 0.004 (2%) in HSE06, and at most by 0.04 of 1.5 eV.", "segregation_energy_on_the_lowest_site_found_in_or_beside_the_fault_eV": {"r2SCAN": -0.435, "HSE06": -0.443, "PBEsol": -0.419}, "agreement": "The methods agree on the sign. They span 0.024, or 6% of their mean size.", "sites": [{"height_ang": 0.41, "segregation_energy_eV": {"r2SCAN": 0.143}, "r2SCAN": {"neighbours_ang": "3 As at 2.576, 1 As at 2.583, 3 Ga at 2.916, 3 Ga at 2.924", "bader_charge_e": 0.8, "gap_on_a_mesh_that_misses_the_band_edges_eV": 1.75}}, {"height_ang": -0.42, "segregation_energy_eV": {"r2SCAN": -0.027, "HSE06": -0.026, "PBEsol": -0.027}, "r2SCAN": {"neighbours_ang": "3 Ga at 2.644, 1 Ga at 2.652, 5 As at 2.861, 1 As at 2.864", "bader_charge_e": 0.8, "gap_on_a_mesh_that_misses_the_band_edges_eV": 1.72}}, {"height_ang": 3.2, "segregation_energy_eV": {"r2SCAN": -0.435, "HSE06": -0.443, "PBEsol": -0.419}, "r2SCAN": {"neighbours_ang": "1 As at 2.731, 1 Ga at 2.736, 2 As at 2.740, 2 Ga at 2.745, 1 As at 3.035, 1 As at 3.040, 1 As at 3.048, 2 Ga at 3.188, 1 Ga at 3.198", "bader_charge_e": 0.8, "gap_on_a_mesh_that_misses_the_band_edges_eV": 1.72}}, {"height_ang": 6.16, "segregation_energy_eV": {"r2SCAN": -0.016}, "r2SCAN": {"neighbours_ang": "2 Ga at 2.641, 2 Ga at 2.647, 3 As at 2.859, 3 As at 2.867", "bader_charge_e": 0.8, "gap_on_a_mesh_that_misses_the_band_edges_eV": 1.68}}, {"height_ang": -9.44, "segregation_energy_eV": {"r2SCAN": 0.166}, "r2SCAN": {"neighbours_ang": "2 As at 2.576, 2 As at 2.580, 1 Ga at 2.913, 4 Ga at 2.919, 1 Ga at 2.925", "bader_charge_e": 0.8, "gap_on_a_mesh_that_misses_the_band_edges_eV": 1.68}}, {"height_ang": -10.25, "role": "the reference", "stands_at_eV": 0.003, "r2SCAN": {"neighbours_ang": "1 Ga at 2.638, 3 Ga at 2.646, 1 As at 2.855, 3 As at 2.863, 1 As at 2.866, 1 As at 2.871", "bader_charge_e": 0.8, "gap_on_a_mesh_that_misses_the_band_edges_eV": 1.67}}], "clean_fault_r2SCAN": {"energy_mJ_per_m2": 49.5, "expansion_along_the_normal_ang": 0.04, "volume_for_each_site_ang3": 22.85}, "perfect_crystal_r2SCAN": {"space_group": "F-43m (216)", "unstrained_cell_to_which_the_indices_refer": {"a_ang": 5.672, "b_ang": 5.672, "c_ang": 5.672, "alpha": 90.0, "beta": 90.0, "gamma": 90.0}, "bulk_modulus_at_fixed_shape_and_sites_GPa": 74, "unstrained_gap_on_its_own_denser_mesh_eV": 0.98}, "structures_r2SCAN": {"about": "The atoms are those nearest the guest, in Å from it, with z along the fault's normal.", "cell_ang": [[12.032, -6.947, 0.0], [0.0, 13.893, 0.0], [0.0, 0.0, 22.962]], "at_a_height_of_3.2_ang": ["Na 0.000 0.000 0.000", "As 2.059 -1.192 1.340", "Ga 2.126 -1.232 -1.203", "As -0.010 2.389 1.339", "As -2.076 -1.190 1.339", "Ga -0.011 2.465 -1.202", "Ga -2.143 -1.229 -1.202", "As 1.994 1.159 -1.972", "As -0.010 -2.312 -1.973", "As -2.015 1.160 -1.972", "Ga 2.023 1.176 2.163", "Ga -0.009 -2.344 2.163", "Ga -2.042 1.176 2.162"], "at_the_reference": ["Na 0.000 0.000 0.000", "Ga 2.152 1.243 -0.885", "Ga -0.009 -0.004 2.644", "Ga -0.009 -2.494 -0.884", "Ga -2.165 1.241 -0.884", "As 2.017 1.165 1.651", "As 2.014 -1.172 -1.660", "As -0.009 2.331 -1.660", "As -0.009 -2.342 1.651", "As -2.034 1.163 1.650", "As -2.030 -1.171 -1.659"]}, "run_times": ["r²SCAN relaxation of the perfect crystal, in VASP (2 atoms): 119 s on 16 vCPUs (AMD EPYC).", "r²SCAN relaxation of a fault, with single points of it and of the perfect crystal, in VASP, 2 runs (14 to 32 atoms): 444 to 1,032 s each on 32 vCPUs (AMD EPYC).", "a search of a guest's sites and forms on the learned potential PET-MAD (168 atoms): 187 s on 16 vCPUs (AMD EPYC).", "r²SCAN runs of the wide cell without a guest, in VASP, 2 runs (168 atoms): 403 to 2,397 s each on 32 vCPUs (AMD EPYC).", "r²SCAN relaxation and single point of a guest at one site, in VASP, 19 runs (169 atoms): 1,261 to 4,773 s each on 32 vCPUs (AMD EPYC, Intel Xeon).", "HSE06 single points on r²SCAN's structures, in VASP, 3 runs (169 atoms): 1,859 to 2,162 s each on 32 vCPUs (AMD EPYC).", "PBEsol search for the perfect crystal's volume, in VASP (2 atoms): 22 s on 16 vCPUs (Intel Xeon).", "PBEsol single points on r²SCAN's structures, in VASP, 3 runs (169 atoms): 220 to 259 s each on 32 vCPUs (AMD EPYC, Intel Xeon)."]}